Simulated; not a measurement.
{"formula": "MnNi12In3", "space_group": "P4/mmm", "property": "plasma frequency and Fermi velocity", "method": {"name": "r²SCAN", "program": "The DFT code and BoltzTraP2 26.3.1", "known_error": "In our tests on 28 metals, its plasma frequencies missed the measured ones by 13% in the median and were mostly too high, most of all in the magnets Fe and FeSn, at 1.7 and 2.6 times the measured."}, "notes": ["BoltzTraP2 interpolated the bands from 670 irreducible k-points. The sums over the Fermi surface are at 300 K, without spin–orbit coupling. The plasma frequency is Drude's, unscreened. All electrons are taken to have one mean free path λ, which isn't calculated. Correlations that make electrons heavier are left out.", "These are the figures of the magnetic order that is given, and can change much with that order.", "The remaining notes are on the crystal's structure and ground state.", "r²SCAN can give a metal moments that are too large, or that the real one lacks, and can choose the wrong order."], "values": {"plasma_frequency_eV": 4.07, "rms_fermi_velocity_1e5_m_per_s": 3.56, "resistivity_times_mean_free_path_1e-16_ohm_m2": 12.5, "lowest_plasma_frequency_eV": 3.61, "highest_plasma_frequency_eV": 4.28, "resistivity_times_mean_free_path_along_best_axis_1e-16_ohm_m2": 11.1, "resistivity_times_mean_free_path_along_worst_axis_1e-16_ohm_m2": 16.8, "spin_polarisation_of_current_percent": 38}, "structure": {"cell": {"a": 3.668, "c": 14.62}, "sites": [["Mn", "1a", 0, 0, 0], ["Ni", "1c", 0.5, 0.5, 0], ["Ni", "1d", 0.5, 0.5, 0.5], ["Ni", "2h", 0.5, 0.5, 0.2455], ["Ni", "4i", 0, 0.5, 0.1157], ["Ni", "4i", 0, 0.5, 0.372], ["In", "1b", 0, 0, 0.5], ["In", "2g", 0, 0, 0.244]], "relaxed_in": "r²SCAN", "starting_structure": "a guess, made by putting other elements into a known structure and scaling its cell"}, "ground_state": {"method": "r²SCAN", "program": "dft", "energy_above_hull_meV_per_atom": 61, "magnetic_order": "ferromagnetic"}, "notes_on_the_results": {"notes": ["The plasma frequency is 4.28 eV in the ab plane and 3.61 along c, with a root mean square of 4.07.", "The resistivity times λ is 11.1 × 10⁻¹⁶ Ω m² in the ab plane and 16.8 along c, with a harmonic mean of 12.5.", "The mean plasma frequency is 3.38 eV for the majority spin and 2.26 eV for the minority spin, which add in squares. In these sums the two spins have 0.18 and 0.44 states per eV and atom, with root-mean-square velocities of 5.53 and 2.35 × 10⁵ m/s. With one relaxation time, the current's spin polarisation is 38%, in favour of the majority spin."]}, "run_times": {"this_property": ["r²SCAN single point with band energies, 12 runs (16 atoms, 1,296 k-points, spin-polarised): from 58 s (bands at 56 k-points) to 2.8 min (bands at 160 k-points) on 16 vCPUs (Intel Xeon), summing to 22 min.", "BoltzTraP2, band interpolation and Boltzmann transport, 4 runs (16 atoms): from 7 s (31 bands, 56 irreducible k-points) to 22 s (31 bands, 275 irreducible k-points) on 4 vCPUs, summing to 53 s.", "Together these used 6.0 vCPU-hours."]}}